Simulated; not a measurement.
{"property": "how strain changes a point defect's energies", "host": "α-quartz", "formula": "SiO2", "defect": "Pt on a site of Si", "symbol": "Pt_Si", "method": "Plane-wave PAW DFT, in a supercell of 144 sites with one k-point away from Γ, Gaussian smearing of 0.01 eV and no symmetry, at 0 K and without vibrations, dispersion or spin–orbit coupling. Each charge starts from its own lowest site, structure and spin, which a search of many sites, rebonded shapes and random moves had found in r²SCAN and HSE06, without strain. HSE06 relaxed the atoms to 0.005 eV/Å without strain, and to 0.01 at each strain of the series. DD-r²SCAN, r²SCAN and HSEsol each moved the atoms again, without strain. Each method has its own lattice and elastic constants, and its cutoff's middle is 510 eV in HSE06, 570 eV in DD-r²SCAN, 570 eV in r²SCAN and 570 eV in HSEsol. DD-r²SCAN is a dielectric-dependent global hybrid on r²SCAN, whose 41.7% of exact exchange is the inverse of r²SCAN's optical permittivity. G₀W₀ gives only the slope of the host's gap, on r²SCAN's orbitals and lattice and among 4×4×2 k-points, and warned that its gap or screening isn't converged. Each relaxed cell was searched for lower electronic states, with an open shell's net spin held. A strained one starts from the unstrained structure and magnetic order, so another form may come lower under strain. Dipoles come from the stress less the perfect supercell's, averaged over the defect's own symmetry. Charged formation energies have Kumagai and Oba's correction, with r²SCAN's static permittivity and its slope in the strain. Their dipoles take the band edge's own slope, in place of the program's estimated offset.", "known_error": "Against measurements, and as a share of their mean size, HSE06 missed the volumes of 12 dopants in Si, Ge, GaAs and diamond by 20% on average, the pressure shifts of 16 levels in Si, Ge, GaAs and InP by 19%, and the traceless dipoles of 6 defects in Si and diamond by 26%, with every clear sign right. Most of those levels' shifts are largely the band's own. No other host was checked, and so no oxide or nitride.", "definitions": "Strain and stress are positive in tension. The conventional cell's a lies along x and its b in the plane of x and y, and tensors are listed as xx, yy, zz, yz, xz and xy. The elastic dipole is minus the formation energy's slope in the strain, with the atoms' chemical potentials fixed. The relaxation volume is that energy's slope in the pressure, where 1 Å³ is 6.24 meV/GPa. It's the crystal's change of volume at a fixed number of sites. An atom's listed neighbours are only its nearest, and may leave out bonds that are over about a tenth longer. A charged defect's values depend on where its electrons go, and have the Fermi level tied to the valence band's top unless they name the conduction band. Where a strain splits either edge, dipoles and slopes take its mean, while the series takes the highest valence state and the lowest conduction one. Under biaxial strain the crystal is a film on the named plane with a free face, and under uniaxial stress a bar along the named direction with free sides, both by linear elasticity. Slopes are for the printed orientation under each equivalent plane or direction. The series takes at each sign the one that lowers the energy most, as if the defect could turn. Each charge is oriented and turned by itself, so the difference of two charges' printed slopes needn't be a level's. The values hold only for the printed form and its copies under the host's symmetry. Any form on an unlike site or along an unlike bond wasn't strained, though it can lie close in energy and have slopes of the other sign.", "notes": ["In this host relaxation volumes, and the slopes that follow from them, can depend on the supercell's size. In r²SCAN a larger supercell changed 5 of 14 tested states' relaxation volumes in this host by 12 to 26%.", "A charged state's volume from the pressure series' energies is rough in this host. A level that involves a strongly relaxed state can depend on the cell. ", "At the charge +1: Another spin lay close in the search, so the spin is uncertain.", "At the charge -1: The search had doubts of its own about this state, such as a rearranged host or a poor fit to a point charge.", "By the search it can also take the charge -4 and -2, at which it wasn't strained.", "All the methods share a supercell and k-point that needn't have the host's symmetry. Where an unpaired electron has nearly equal orbitals to choose from, that can pick one or turn the dipole.", "r²SCAN has no value for the charge -1, since an atom moved 0.36 Å from HSE06's structure.", "In HSE06 even the far atoms around the charge -1 moved by a mean 0.11 Å, so its dipole probably depends on the supercell."], "host_crystal": {"space_group": "P3_221", "a_b_c_Å": {"HSE06": [4.982, 4.982, 5.467], "DD-r²SCAN": [4.904, 4.904, 5.392], "r²SCAN": [4.919, 4.919, 5.416], "HSEsol": [4.932, 4.932, 5.418]}, "volume_per_atom_Å3": {"HSE06": 13.06, "DD-r²SCAN": 12.48, "r²SCAN": 12.61, "HSEsol": 12.68}, "bulk_modulus_GPa": {"HSE06": 32, "DD-r²SCAN": 36, "r²SCAN": 38, "HSEsol": 31}, "elastic_constants_in_HSE06_GPa": {"C11": 87, "C12": -3, "C13": 7, "C14": 20, "C24": -20, "C33": 94, "C44": 55, "C56": 20, "C66": 45}, "band_gap_eV": {"HSE06": 7.7, "DD-r²SCAN": 10.63, "r²SCAN": 6.61, "HSEsol": 7.73}, "gap_under_pressure_meV_per_GPa": {"HSE06": 105.0, "DD-r²SCAN": 129.0, "r²SCAN": 93.1, "HSEsol": 104.0, "G₀W₀": 77.2}, "dipole_to_add_per_unit_charge_for_the_conduction_band_in_HSE06_eV": [3.5, 3.5, 3.0, 0.0, 0.0, 0.0]}, "states": [{"charge": 1, "net_spin_μB": 1, "structure_in_HSE06": {"point_group_within_0.04_Å": "1", "in_words": "One Pt has 4 O at 1.83 to 1.89 Å, and lies 0.18 Å from a site of Si, which in the perfect crystal has 4 neighbours at a mean 1.61 Å. The host's other largest moves are O by 0.54 Å, O by 0.54 Å, O by 0.45 Å and O by 0.42 Å. The largest moments, in μB, are 0.42 on Pt, 0.20 on O and 0.20 on O.", "nearest_atoms_Å": ["Pt 0.00 0.00 0.00", "O 0.04 -1.05 -1.50", "O -0.90 -0.46 1.52", "O 0.05 1.57 -1.05", "O 1.36 0.83 1.01"]}, "Bader_charges_and_volumes_in_HSE06": "Pt +1.79 e and 17.4 Å³; the perfect host's O -1.68 e and 18.2 Å³; the perfect host's Si +3.35 e and 2.7 Å³", "elastic_dipole_eV": {"HSE06": [-5.5, -1.0, 6.2, 0.2, -0.1, 3.5], "DD-r²SCAN": [-4.9, -1.4, 7.3, 0.2, -0.1, 2.8], "r²SCAN": [-4.1, -0.7, 7.9, 0.1, 0.2, 2.6], "HSEsol": [-5.1, -1.2, 6.7, 0.1, 0.1, 3.1]}, "relaxation_volume_Å3": {"HSE06": -2.7, "DD-r²SCAN": -0.9, "r²SCAN": 1.7, "HSEsol": -1.9}, "relaxation_volume_with_the_Fermi_level_at_the_conduction_band_Å3": {"HSE06": 14.2, "DD-r²SCAN": 19.7, "r²SCAN": 16.6, "HSEsol": 14.8}, "slopes_of_the_formation_energy": {"meV_per_%_of_biaxial_strain": {"(0 0 1)": {"HSE06": 74, "DD-r²SCAN": 75, "r²SCAN": 66, "HSEsol": 71}}, "meV_per_%_of_strain_under_uniaxial_stress": {"[1 0 0]": {"HSE06": 59, "DD-r²SCAN": 53, "r²SCAN": 47, "HSEsol": 54}, "[1 1 0]": {"HSE06": -8, "DD-r²SCAN": -6, "r²SCAN": -8, "HSEsol": -9}, "[0 1 0]": {"HSE06": 55, "DD-r²SCAN": 49, "r²SCAN": 44, "HSEsol": 50}}}}, {"charge": 0, "net_spin_μB": 2, "structure_in_HSE06": {"point_group_within_0.04_Å": "1", "in_words": "One Pt has 4 O at 1.87 to 1.89 Å, and lies on a site of Si, which in the perfect crystal has 4 neighbours at a mean 1.61 Å. One O lies between the sites, with 1 Si at 1.61 Å and 1 Pt at 1.87 Å. A second has the same distances. A site of O, which in the perfect crystal has 2 neighbours at a mean 1.61 Å, is empty, with 1 Pt at 1.66 Å and 1 Si at 1.87 Å from its middle. A site of O, which in the perfect crystal has 2 neighbours at a mean 1.61 Å, is empty, with 1 Pt at 1.64 Å and 1 Si at 1.90 Å from its middle. The host's other largest moves are O by 0.71 Å, O by 0.68 Å, O by 0.57 Å and O by 0.50 Å. The largest moments, in μB, are 1.00 on Pt, 0.22 on O, 0.22 on O and 0.22 on O.", "nearest_atoms_Å": ["O -1.56 0.77 -0.66", "Pt -0.33 -0.43 0.08", "O 1.28 -1.05 0.81", "Si 2.35 -0.85 2.00", "Si -1.98 1.71 -1.90", "O -1.25 -0.41 1.72", "O 0.16 -1.20 -1.58", "O 2.08 -2.07 3.00", "O -2.87 0.80 -2.88"]}, "Bader_charges_and_volumes_in_HSE06": "Pt +1.67 e and 20.6 Å³; O -1.27 e and 16.0 Å³; O -1.27 e and 16.0 Å³", "elastic_dipole_eV": {"HSE06": [5.5, 1.1, 9.0, 1.6, -5.2, -5.2], "DD-r²SCAN": [6.1, 2.6, 10.1, 2.0, -4.8, -3.6], "r²SCAN": [6.4, 3.3, 9.9, 2.0, -4.2, -2.7], "HSEsol": [5.4, 2.4, 9.4, 1.5, -4.9, -4.1]}, "relaxation_volume_Å3": {"HSE06": 24.8, "DD-r²SCAN": 26.7, "r²SCAN": 26.2, "HSEsol": 28.3}, "slopes_of_the_formation_energy": {"meV_per_%_of_biaxial_strain": {"(0 0 1)": {"HSE06": -53, "DD-r²SCAN": -71, "r²SCAN": -74, "HSEsol": -67}}, "meV_per_%_of_strain_under_uniaxial_stress": {"[1 0 0]": {"HSE06": -42, "DD-r²SCAN": -42, "r²SCAN": -42, "HSEsol": -40}, "[1 1 0]": {"HSE06": 13, "DD-r²SCAN": -5, "r²SCAN": -11, "HSEsol": -3}, "[0 1 0]": {"HSE06": -47, "DD-r²SCAN": -44, "r²SCAN": -40, "HSEsol": -46}}}}, {"charge": -1, "net_spin_μB": 1, "structure_in_HSE06": {"point_group_within_0.04_Å": "1", "in_words": "One Pt has 4 O at 1.89 to 1.95 Å, and lies on a site of Si, which in the perfect crystal has 4 neighbours at a mean 1.61 Å. One O lies between the sites, with 1 Si at 1.56 Å and 1 Pt at 1.95 Å. One O lies between the sites, with 1 Si at 1.60 Å and 1 Pt at 1.89 Å. A site of O, which in the perfect crystal has 2 neighbours at a mean 1.61 Å, is empty, with 1 Pt at 1.69 Å and 1 Si at 1.83 Å from its middle. A site of O, which in the perfect crystal has 2 neighbours at a mean 1.61 Å, is empty, with 1 Pt at 1.52 Å and 1 Si at 1.80 Å from its middle. A site of O, which in the perfect crystal has 2 neighbours at a mean 1.61 Å, is empty, with 1 Si at 1.29 Å and 1 Si at 1.73 Å from its middle. In all, the count of empty sites is 4, and that of guests and atoms off their own sites 5. The host's other largest moves are O by 0.71 Å, O by 0.59 Å, O by 0.43 Å and O by 0.42 Å. The largest moments, in μB, are 0.64 on Pt, 0.15 on O and 0.15 on O.", "nearest_atoms_Å": ["O -1.81 1.39 -1.63", "Pt -0.46 0.23 -0.84", "O -1.41 0.30 0.80", "O 2.07 -1.37 2.24", "O 1.02 -0.67 0.05", "Si 2.15 -0.26 1.06", "Si -2.12 2.34 -2.83", "Si 0.77 -2.00 2.95", "Si -2.98 0.30 1.11", "O 0.09 -0.49 -2.50", "O 1.40 -2.79 4.21", "O -3.08 1.46 2.25", "O -2.97 1.53 -3.95"]}, "Bader_charges_and_volumes_in_HSE06": "Pt +1.42 e and 22.3 Å³; O -1.44 e and 16.9 Å³; O -1.33 e and 15.9 Å³", "elastic_dipole_eV": {"HSE06": [9.0, 2.9, 11.3, 0.3, -6.1, -7.7], "DD-r²SCAN": [9.0, 5.5, 12.7, -0.8, -6.6, -7.0], "HSEsol": [8.0, 4.5, 11.4, -0.8, -6.3, -6.9]}, "relaxation_volume_Å3": {"HSE06": 37.5, "DD-r²SCAN": 39.2, "HSEsol": 40.0}, "relaxation_volume_with_the_Fermi_level_at_the_conduction_band_Å3": {"HSE06": 20.7, "DD-r²SCAN": 18.5, "HSEsol": 23.4}, "slopes_of_the_formation_energy": {"meV_per_%_of_biaxial_strain": {"(0 0 1)": {"HSE06": -102, "DD-r²SCAN": -124, "HSEsol": -112}}, "meV_per_%_of_strain_under_uniaxial_stress": {"[1 0 0]": {"HSE06": -80, "DD-r²SCAN": -76, "HSEsol": -72}, "[1 1 0]": {"HSE06": 17, "DD-r²SCAN": 5, "HSEsol": 5}, "[0 1 0]": {"HSE06": -83, "DD-r²SCAN": -87, "HSEsol": -82}}}}], "levels": [{"transition": "(+1/0)", "above_the_valence_band_eV": {"HSE06": 1.24, "DD-r²SCAN": 2.58, "r²SCAN": 0.9, "HSEsol": 1.34}, "growth_of_its_distance_from_the_valence_band_meV_per_GPa": {"HSE06": 171, "DD-r²SCAN": 172, "r²SCAN": 153, "HSEsol": 189}, "growth_of_its_distance_from_the_conduction_band_meV_per_GPa": {"HSE06": -66, "DD-r²SCAN": -43, "r²SCAN": -60, "HSEsol": -85}}, {"transition": "(0/-1)", "above_the_valence_band_eV": {"HSE06": 3.27, "DD-r²SCAN": 4.75, "HSEsol": 3.32}, "growth_of_its_distance_from_the_valence_band_meV_per_GPa": {"HSE06": 80, "DD-r²SCAN": 78, "HSEsol": 73}, "growth_of_its_distance_from_the_conduction_band_meV_per_GPa": {"HSE06": 25, "DD-r²SCAN": 51, "HSEsol": 31}}], "agreement_of_the_methods": "Each of the defect's volumes and slopes has 3 to 4 methods. Of the 21 that aren't close to zero, they differ on the sign of 2 (the volume of the charge +1 and the uniaxial slope for the charge 0 on [1 1 0]), and their range is a median 20% of the largest size. They agree on the order of the charges' volumes.", "series_in_HSE06": {"hydrostatic_pressure": {"volume_change_%": [-1.5, 0.0, 1.5], "pressure_GPa": [0.52, 0.0, -0.45], "band_gap_eV": [7.754, 7.702, 7.649], "charge_+1": {"change_in_formation_energy_meV": [-5, 0, 15], "the_same_at_the_conduction_band_meV": [47, 0, -38], "mean_distance_from_Pt_to_its_4_nearest_O_Å": [1.858, 1.859, 1.86]}, "charge_0": {"change_in_formation_energy_meV": [78, 0, -67], "mean_distance_from_Pt_to_its_4_nearest_O_Å": [1.878, 1.878, 1.878]}, "charge_-1": {"change_in_formation_energy_meV": [116, 0, -108], "mean_distance_from_Pt_to_its_4_nearest_O_Å": [1.921, 1.921, 1.921]}, "(+1/0)_above_the_valence_band_eV": [1.321, 1.238, 1.156], "(0/-1)_above_the_valence_band_eV": [3.306, 3.267, 3.226]}, "biaxial_strain_on_(0 0 1)": {"strain_%": [-2.0, -1.0, 0.0, 1.0, 2.0], "stress_GPa": [-1.82, -0.88, 0.0, 0.78, 1.53], "volume_change_per_unit_strain": 1.85, "band_gap_eV": [7.834, 7.768, 7.702, 7.633, 7.55], "rise_of_the_valence_top_beyond_its_mean_slope_meV": [-1, -1, 0, 4, 21], "charge_+1": {"change_in_formation_energy_meV": [-141, -72, 0, 81, 186], "the_same_at_the_conduction_band_meV": [-9, -6, 0, 12, 34], "mean_distance_from_Pt_to_its_4_nearest_O_Å": [1.856, 1.858, 1.859, 1.86, 1.862]}, "charge_0": {"change_in_formation_energy_meV": [129, 58, 0, -43, -64], "mean_distance_from_Pt_to_its_4_nearest_O_Å": [1.877, 1.877, 1.878, 1.879, 1.88]}, "charge_-1": {"change_in_formation_energy_meV": [218, 107, 0, -96, -175], "mean_distance_from_Pt_to_its_4_nearest_O_Å": [1.92, 1.92, 1.921, 1.922, 1.924]}, "(+1/0)_above_the_valence_band_eV": [1.509, 1.369, 1.238, 1.115, 0.988], "(0/-1)_above_the_valence_band_eV": [3.356, 3.315, 3.267, 3.214, 3.155]}, "uniaxial_stress_along_[1 0 0]_unless_another_is_named": {"strain_%": [-1.0, 0.0, 1.0], "stress_GPa": [-0.8, 0.0, 0.8], "volume_change_per_unit_strain": 0.89, "band_gap_eV": [7.733, 7.702, 7.657], "rise_of_the_valence_top_beyond_its_mean_slope_meV": [0, 0, 13], "charge_+1": {"direction": ["[1 0 0]", null, "[1 1 0]"], "change_in_formation_energy_meV": [-59, 0, 0], "the_same_at_the_conduction_band_meV": [-28, 0, -45], "mean_distance_from_Pt_to_its_4_nearest_O_Å": [1.858, 1.859, 1.859]}, "charge_0": {"direction": ["[1 1 0]", null, "[0 1 0]"], "change_in_formation_energy_meV": [-6, 0, -49], "mean_distance_from_Pt_to_its_4_nearest_O_Å": [1.877, 1.878, 1.878]}, "charge_-1": {"direction": ["[1 1 0]", null, "[0 1 0]"], "change_in_formation_energy_meV": [-7, 0, -97], "mean_distance_from_Pt_to_its_4_nearest_O_Å": [1.92, 1.921, 1.921]}, "(+1/0)_above_the_valence_band_eV": [1.291, 1.238, 1.189], "(0/-1)_above_the_valence_band_eV": [3.266, 3.267, 3.22]}}, "run_times": ["HSE06 relaxation and search for lower states of the perfect supercell, in the DFT code (144 atoms): 24 s on one H200.", "HSE06 relaxation and search for lower states, in the DFT code, 3 runs (144 atoms): 35 to 45 s each on one H100.", "HSE06 relaxations and searches for lower states under strain of the perfect supercell, in the DFT code, 2 runs (144 atoms): 36 to 37 s each on one H100.", "HSE06 relaxations and searches for lower states under strain of the perfect supercell, in the DFT code, 3 runs (144 atoms): 38 to 68 s each on one H200.", "HSE06 relaxations and searches for lower states under strain, in the DFT code, 3 runs (144 atoms): 200 to 224 s each on one H100.", "DD-r²SCAN relaxation and search for lower states of the perfect supercell, in the DFT code (144 atoms): 47 s on one H200.", "DD-r²SCAN relaxation and search for lower states, in the DFT code, 3 runs (144 atoms): 54 to 77 s each on one H100.", "r²SCAN relaxation and search for lower states of the perfect supercell, in the DFT code (144 atoms): 97 s on 8 vCPUs (AMD EPYC).", "r²SCAN relaxation and search for lower states, in the DFT code, 3 runs (144 atoms): 249 to 334 s each on 8 vCPUs (AMD EPYC, Intel Xeon).", "HSEsol relaxation and search for lower states of the perfect supercell, in the DFT code (144 atoms): 46 s on one H200.", "HSEsol relaxation and search for lower states, in the DFT code, 3 runs (144 atoms): 45 to 67 s each on one H100."]}